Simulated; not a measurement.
{"material": "P4₁32 Ta₃Al₂C(100) on C2/c LaNbO₄(110)", "family": "metals on semiconductors and insulators", "design": {"substrate": "LaNbO4", "film": "Ta3Al2C", "fit": 1}, "method": "One abrupt interface between two stoichiometric slabs in vacuum, at 0 K, with the film strained to the substrate. Indices are on the axes of each space group's standard setting. Each crystal was relaxed beforehand in r²SCAN+rVV10 in VASP. The learned potential PET-MAD ranked its faces and endings, and with D3 chose the arrangement, and but for magnetic metals and some other magnets set the film's thinning and inner displacements and each slab's far face, which DFT holds as they are. r²SCAN+rVV10 in our DFT code (PAW, 480 eV, dipole correction) relaxed up to 6 Å on each side of the interface, and the same atoms of each slab alone, for up to three pairs of endings. The values are those of the pair with the highest work of separation less the cost of its two cuts, which is the potential's less what the bare slabs gain in DFT. Band edges are those of the unstrained bulk crystals in HSE06, plus any spin–orbit shift from r²SCAN in VASP, lined up by the atoms' potentials in each slab's middle, and followed to the interface along any field there.", "check_against_measurements": {"summary": "The barriers were compared with published measurements on 249 pairs, whatever face was measured and with a pair's two barriers related by its measured gap, and were 0.45 eV off for electrons and 0.53 for holes (root mean square), with the largest misses on wide gaps. Their differences between two substrates under one metal beat predicting none, though for electrons only narrowly without the gaps of over 5 eV, but those between two metals on one substrate didn't: they were 0.44 eV off against 0.38, though 70% of those measured at 0.2 eV or more had the right sign. The works were compared with those of 62 pairs, mostly from liquid drops on ceramics or glass and then raised by 28% (the median by which the solid metals' calculated surface energies exceed their liquids' measured surface tensions), and were 0.76 J/m² too high on average, most of all on nitrides, SiC and diamond, and their differences were worse than predicting none (1.04 against 0.54 J/m²). The dipole is unchecked. Where two metals' barriers were calculated to differ by 0.65 eV or more, the measured difference was typically a third of that, so a ranking of metals is the calculation's, and may not hold in real contacts. The 25 electron barriers that were calculated at 0.6 eV or less, with 1.5 eV or more for holes, were 0.5 eV too low on average. About a fifth of the library was added after this comparison: most of its magnets, ordered alloys and semimetals, every crystal of over 24 atoms, and those with Pr, Nd or a noble gas. Eleven electron barriers with those metals, seven of them Cr's, were then 0.77 eV off, or 0.43 without Cr on BN, which was 2.2 eV too low. Three more were stopped unfinished.", "properties": {"electron barrier": {"bar": "missed, with an error in a change of substrate of 0.63 eV, against a bar of 0.40 and 1.31 for predicting no change", "least_change_taken_as_resolved": "0.65 eV"}, "hole barrier": {"bar": "missed, with an error in a change of substrate of 0.80 eV, against a bar of 0.40 and 1.71 for predicting no change", "least_change_taken_as_resolved": "0.8 eV"}}, "failed": {"a barrier's change between two metals on one substrate": "an error of 0.44 eV, against a bar of 0.40 and 0.38 for predicting no change", "work of separation": "an error in a change of 1.04 J/m², against a bar of 0.45 and 0.54 for predicting no change"}}, "known_limit": "Against measurements of liquid metals on crystals with a gap, this method's works of separation did worse than predicting no change. They are those of ideal, clean faces, and can be many times the measured ones, above all on diamond, SiC and nitrides. Our DFT code often warns that a k-mesh, which is shifted off Γ, lacks the crystal's symmetry. For 107 bulk crystals with that warning, the HSE06 gaps were within 0.1 eV of VASP's. Its effect on the slabs is untested.", "warnings": ["Nothing tests how far the two crystals would react in time, or whether this interface could be grown. Other faces, endings or oxygen contents can give very different values."], "substrate": {"formula": "LaNbO4", "space_group": "C2/c", "lattice_lengths_A": [7.321, 11.467, 5.193], "face": "(110)", "cells_in_the_ending": 1, "outer_planes_before_relaxing": "LaO, O at 0.5 Å, O at 0.8 Å, NbO at 1.4 Å", "on_the_relaxed_bare_face": "each element's outermost atom lies at a depth of 0.0 Å for O, 0.3 Å for La and 1.3 Å for Nb", "hse06_gap_eV": 5.26, "r2scan_rvv10_gap_without_spin_orbit_coupling_eV": 4.21, "spin_orbit_coupling_included": true, "bare_ionisation_energy_eV": 5.93, "bare_electron_affinity_eV": 0.67}, "film": {"formula": "Ta3Al2C", "space_group": "P4_132", "lattice_lengths_A": [7.043, 7.043, 7.043], "face": "(100)", "cells_in_the_ending": 1, "outer_planes_before_relaxing": "TaC, TaAl at 0.5 Å, TaAl at 1.3 Å, TaC at 1.8 Å", "on_the_relaxed_bare_face": "each element's outermost atom lies at a depth of 0.0 Å for Ta, 0.1 Å for Al and 0.5 Å for C", "note": "The lattice lengths are the unstrained crystal's, and the bare levels the strained film's.", "bare_work_function_eV": 4.06}, "fit": "2 cells of Ta₃Al₂C(100) on 3 of LaNbO₄(110), with [010] along [1-12], in 99.2 Å² and 228 atoms; the film is strained by +2.8% and −2.7% in the plane and +0.2% along its normal", "values": {"electron_barrier_eV": 0.94, "hole_barrier_eV": 4.33, "work_of_separation_J_per_m2": 1.58, "shortest_distance_across_A": 1.84, "interface_dipole_eV": 2.46}, "standard_errors": {"work_of_separation_J_per_m2": 0.01, "electron_barrier_eV": 0.03, "hole_barrier_eV": 0.03, "interface_dipole_eV": 0.03, "shortest_distance_across_A": 0.01}, "definitions": {"electron_barrier_eV": "The substrate's conduction edge less the Fermi level.", "hole_barrier_eV": "The Fermi level less the substrate's valence edge.", "work_of_separation_J_per_m2": "The energy to part the interface into two relaxed slabs, with the film still strained.", "shortest_distance_across_A": "The shortest distance between an atom of the substrate and one of the film.", "interface_dipole_eV": "How far joining raises the film's levels against the substrate's, from where a common vacuum level puts them.", "standard_errors": "Rough allowances for tied endings, a field in a slab, charge in r²SCAN's bands or a semimetal's gap on the k-mesh. They aren't statistical, and leave out the method's own error."}, "search": ["the learned potential PET-MAD, with D3's dispersion, relaxed 48 placings of 3 pairs of endings, and has a work of separation of 1.66 J/m² for this one", "LaNbO₄ ends, before relaxing and in one cell of its face, in LaO, O at 0.5 Å, O at 0.8 Å, NbO at 1.4 Å", "Ta₃Al₂C ends, before relaxing and in one cell of its face, in TaC, TaAl at 0.5 Å, TaAl at 1.3 Å, TaC at 1.8 Å", "Ta₃Al₂C is chiral, and the search may have laid it in either hand"], "other_endings": ["in the same DFT with Ta₃Al₂C ending in TaAl, TaC at 0.6 Å, TaAl at 1.0 Å, TaAl at 1.8 Å, which ranks 0.06 J/m² behind: electron barrier 0.88 eV, hole barrier 4.38 eV, dipole +2.51 eV and work of separation 1.57 J/m², with a bare work function of 4.06 eV for Ta₃Al₂C and Al–O nearest across (its joined cell's furthest atom, of O, moved 1.09 Å)", "in the same DFT with Ta₃Al₂C ending in TaAl, TaAl at 0.9 Å, TaC at 1.4 Å, TaAl at 1.8 Å, which ranks 0.22 J/m² behind: electron barrier 0.92 eV, hole barrier 4.34 eV, dipole +2.70 eV and work of separation 1.39 J/m², with a bare work function of 4.29 eV for Ta₃Al₂C and Al–O nearest across (its joined cell's furthest atom, of La, moved 1.53 Å; less sure, for a rearranged joined cell)", "another pair of endings ties with the first, in this ranking or in the potential's alone, so its values could have come first"], "bonding": "shortest distance across 1.84 Å (Al–O, the film's atom first); contacts within 1.17 times their covalent radii and 0.7 Å of both atoms' shortest: Al–O 1.0 per nm² at 1.84 Å, Ta–O 6.0 per nm² at 1.99–2.34 Å, C–La 1.0 per nm² at 2.62 Å, Ta–La 1.0 per nm² at 3.22 Å, Al–La 2.0 per nm² at 3.37–3.54 Å", "structure": {"cell_A": [[2.8, 6.368, 0.0], [-12.777, 6.368, 0.0], [0.0, 0.0, 46.08]], "symbols": "La O O O Nb O O Nb O O O La La O O O Nb O O Nb O O O La La O O O Nb O O Nb O O O La La O O O Nb O O Nb O O O La La O O O Nb O O Nb O O O La La O O O Nb O O Nb O O O La La O O O Nb O O Nb O O O La La O O O Nb O O Nb O O O La La O O O Nb O O Nb O O O La La O O O Nb O O Nb O O O La La O O O Nb O O Nb O O O La La O O O Nb O O Nb O O O La Al Ta Ta Al Ta C Al Ta Ta Al Ta C Al Ta Ta Al Ta C Al Ta Ta Al Ta C Al Ta Ta Al Ta C Al Ta Ta Al Ta C Al Ta Ta Al Ta C Al Ta Ta Al Ta C Al Ta Ta Al Ta C Al Ta Ta Al Ta C Al Ta Ta Al Ta C Al Ta Ta Al Ta C Al Ta Ta Al Ta C Al Ta Ta Al Ta C", "substrate_atoms": 144, "positions_from_the_learned_potential_A": [[-7.44, 10.89, 7.25], [-3.48, 6.42, 6.92], [-6.6, 8.71, 7.56], [-3.94, 9.36, 7.85], [-7.71, 7.32, 8.19], [-11.56, 6.0, 8.5], [-9.06, 4.52, 9.16], [-5.04, 9.45, 9.37], [-3.58, 7.5, 9.77], [-6.11, 8.2, 10.32], [-6.66, 3.81, 10.6], [-10.47, 5.91, 10.72], [-7.86, 8.57, 12.0], [-6.44, 10.64, 12.08], [-12.12, 6.26, 12.51], [-4.34, 6.93, 12.83], [-8.07, 4.96, 13.33], [-6.89, 3.55, 13.57], [-6.65, 8.51, 14.13], [-5.47, 7.1, 14.36], [-9.2, 5.13, 14.86], [-9.0, 12.16, 15.19], [-4.29, 7.79, 15.62], [-8.07, 9.85, 15.69], [-8.27, 6.16, 16.99], [-6.85, 8.23, 17.07], [-7.34, 3.85, 17.5], [-7.14, 10.89, 17.82], [-5.67, 8.92, 18.32], [-4.5, 7.5, 18.56], [-9.45, 12.47, 19.11], [-8.27, 11.05, 19.35], [-6.81, 9.08, 19.85], [-4.21, 9.75, 20.18], [-9.89, 5.38, 20.61], [-3.3, 7.43, 20.66], [-5.84, 10.09, 21.93], [-9.73, 12.11, 21.98], [-5.2, 7.76, 22.24], [-7.48, 8.53, 23.27], [-6.14, 6.62, 23.43], [-7.37, 11.41, 23.55], [-4.45, 9.97, 24.03], [-3.2, 8.61, 24.41], [-7.31, 6.53, 25.1], [-4.59, 7.45, 24.96], [-7.74, 9.03, 26.11], [-8.83, 4.52, 25.39], [0.15, 4.52, 7.25], [-8.67, 6.42, 6.92], [0.99, 2.34, 7.56], [-9.13, 9.36, 7.85], [-0.12, 0.95, 8.19], [-1.18, 6.0, 8.5], [1.33, 4.52, 9.16], [-10.23, 9.45, 9.37], [-8.77, 7.5, 9.77], [-11.3, 8.2, 10.32], [-9.05, 10.18, 10.6], [-0.08, 5.91, 10.72], [-0.28, 2.21, 12.0], [1.14, 4.27, 12.08], [-1.74, 6.26, 12.51], [-9.53, 6.93, 12.83], [-10.46, 11.33, 13.33], [-9.28, 9.92, 13.57], [0.94, 2.14, 14.13], [-10.66, 7.1, 14.36], [1.18, 5.13, 14.86], [-1.41, 5.79, 15.19], [-9.49, 7.79, 15.62], [-0.48, 3.48, 15.69], [2.11, 6.16, 16.99], [0.73, 1.86, 17.07], [-9.73, 10.22, 17.5], [0.45, 4.52, 17.82], [-10.87, 8.92, 18.32], [-9.69, 7.5, 18.56], [-1.86, 6.1, 19.11], [-0.69, 4.69, 19.35], [0.78, 2.71, 19.85], [-9.41, 9.75, 20.18], [0.49, 5.38, 20.61], [-8.44, 7.43, 20.68], [-11.07, 10.07, 21.99], [-2.01, 5.82, 21.99], [-10.01, 7.75, 22.77], [0.06, 2.09, 22.81], [-11.36, 6.43, 23.23], [0.34, 5.02, 23.51], [-9.97, 9.78, 24.49], [-8.82, 8.33, 24.6], [-12.36, 6.65, 24.73], [-9.67, 6.92, 25.97], [-0.37, 3.25, 25.75], [1.56, 5.14, 25.7], [-5.04, 4.52, 7.25], [1.71, 6.42, 6.92], [-4.2, 2.34, 7.56], [-1.54, 2.99, 7.85], [-2.51, 7.32, 8.19], [-6.37, 6.0, 8.5], [-3.86, 4.52, 9.16], [-2.65, 3.08, 9.37], [-1.18, 1.13, 9.77], [-0.92, 8.2, 10.32], [-1.47, 3.81, 10.6], [-5.28, 5.91, 10.72], [-2.67, 8.57, 12.0], [-4.05, 4.27, 12.08], [-6.93, 6.26, 12.51], [0.86, 6.93, 12.83], [-2.87, 4.96, 13.33], [-1.7, 3.55, 13.57], [-4.25, 2.14, 14.13], [-0.28, 7.1, 14.36], [-4.01, 5.13, 14.86], [-6.6, 5.79, 15.19], [-1.9, 1.42, 15.62], [-5.67, 3.48, 15.69], [-3.08, 6.16, 16.99], [-1.66, 8.23, 17.07], [-2.15, 3.85, 17.5], [-4.74, 4.52, 17.82], [-3.28, 2.55, 18.32], [-2.11, 1.14, 18.56], [-7.06, 6.1, 19.11], [-5.88, 4.69, 19.35], [-4.42, 2.71, 19.85], [-1.82, 3.38, 20.18], [-4.7, 5.38, 20.61], [-0.92, 1.08, 20.62], [-3.51, 3.79, 21.91], [-7.42, 5.89, 22.25], [-2.56, 1.47, 22.38], [-2.39, 8.56, 22.71], [-0.79, 6.47, 23.22], [-4.95, 5.2, 23.54], [-2.38, 3.7, 24.03], [-1.19, 2.31, 24.28], [-2.07, 6.76, 24.6], [0.6, 7.27, 24.91], [-4.76, 3.0, 25.64], [-3.67, 5.32, 25.53], [-9.88, 7.0, 39.16], [-7.85, 8.75, 38.85], [-11.19, 9.87, 38.32], [1.15, 6.49, 38.33], [-1.22, 2.94, 37.7], [-9.18, 10.14, 37.92], [-11.96, 7.24, 37.53], [-7.43, 11.21, 37.27], [-9.35, 8.27, 36.6], [-0.06, 5.16, 36.47], [-10.03, 11.17, 36.09], [-8.96, 6.15, 36.05], [0.83, 2.79, 35.7], [-1.45, 1.09, 35.5], [-10.78, 6.44, 34.87], [-7.75, 9.85, 34.73], [-7.98, 6.98, 34.29], [-10.06, 12.53, 34.32], [-10.07, 9.06, 33.91], [0.92, 5.11, 33.75], [0.1, 1.64, 33.12], [-9.16, 4.74, 32.93], [-9.19, 11.48, 32.56], [-0.27, 3.76, 32.53], [-10.03, 7.12, 32.18], [-7.78, 8.83, 31.99], [-11.21, 9.8, 31.4], [1.31, 6.43, 31.22], [-1.25, 2.91, 30.78], [-9.09, 10.11, 30.81], [-11.94, 7.25, 30.45], [-7.36, 11.31, 30.25], [-9.35, 8.28, 29.6], [-0.04, 5.14, 29.49], [-10.01, 11.24, 29.22], [-8.97, 6.25, 28.91], [0.98, 2.78, 28.66], [-1.47, 1.04, 28.52], [-10.77, 6.39, 27.71], [-7.92, 9.87, 27.75], [-7.86, 7.03, 27.28], [-10.0, 12.63, 27.63], [-3.49, 3.82, 39.16], [-1.46, 5.56, 38.85], [-4.81, 6.69, 38.32], [-5.24, 9.68, 38.33], [-7.61, 6.13, 37.7], [-2.79, 6.95, 37.92], [-5.58, 4.05, 37.53], [-1.04, 8.03, 37.27], [-2.96, 5.09, 36.6], [-6.45, 8.35, 36.47], [-3.64, 7.99, 36.09], [-2.57, 2.96, 36.05], [-5.56, 5.97, 35.7], [-7.84, 4.28, 35.5], [-4.39, 3.26, 34.87], [-1.36, 6.66, 34.73], [-1.59, 3.8, 34.29], [-3.67, 9.34, 34.32], [-3.68, 5.88, 33.91], [-5.47, 8.29, 33.75], [-6.29, 4.82, 33.12], [-2.77, 1.56, 32.93], [-2.82, 8.28, 32.54], [-6.66, 6.94, 32.52], [-3.67, 3.91, 32.15], [-1.43, 5.63, 32.01], [-4.85, 6.61, 31.32], [-5.1, 9.62, 31.2], [-7.64, 6.13, 30.74], [-2.77, 6.89, 30.79], [-5.55, 4.03, 30.35], [-0.95, 7.94, 30.26], [-2.93, 5.04, 29.58], [-6.41, 8.36, 29.34], [-3.58, 8.01, 29.11], [-2.58, 2.93, 29.0], [-5.53, 5.87, 28.48], [-7.91, 4.37, 28.52], [-4.23, 2.85, 27.63], [-1.37, 6.48, 27.71], [-1.26, 3.66, 27.49], [-6.05, 3.62, 28.17]], "relaxed_positions_A": [[-7.44, 10.89, 7.25], [-3.48, 6.42, 6.92], [-6.6, 8.71, 7.56], [-3.94, 9.36, 7.85], [-7.71, 7.32, 8.19], [-11.56, 6.0, 8.5], [-9.06, 4.52, 9.16], [-5.04, 9.45, 9.37], [-3.58, 7.5, 9.77], [-6.11, 8.2, 10.32], [-6.66, 3.81, 10.6], [-10.47, 5.91, 10.72], [-7.86, 8.57, 12.0], [-6.44, 10.64, 12.08], [-12.12, 6.26, 12.51], [-4.34, 6.93, 12.83], [-8.07, 4.96, 13.33], [-6.89, 3.55, 13.57], [-6.65, 8.51, 14.13], [-5.47, 7.1, 14.36], [-9.2, 5.13, 14.86], [-9.0, 12.16, 15.19], [-4.29, 7.79, 15.62], [-8.07, 9.85, 15.69], [-8.27, 6.16, 16.99], [-6.85, 8.23, 17.07], [-7.34, 3.85, 17.5], [-7.14, 10.89, 17.82], [-5.67, 8.92, 18.32], [-4.5, 7.5, 18.56], [-9.45, 12.47, 19.11], [-8.27, 11.05, 19.35], [-6.81, 9.08, 19.85], [-4.21, 9.75, 20.18], [-9.89, 5.38, 20.61], [-3.29, 7.43, 20.69], [-5.83, 10.1, 21.97], [-9.74, 12.13, 22.02], [-5.21, 7.75, 22.2], [-7.47, 8.54, 23.26], [-6.12, 6.64, 23.44], [-7.39, 11.43, 23.55], [-4.47, 9.97, 24.07], [-3.18, 8.64, 24.45], [-7.27, 6.62, 25.1], [-4.58, 7.44, 24.93], [-7.81, 9.14, 26.14], [-8.82, 4.6, 25.41], [0.15, 4.52, 7.25], [-8.67, 6.42, 6.92], [0.99, 2.34, 7.56], [-9.13, 9.36, 7.85], [-0.12, 0.95, 8.19], [-1.18, 6.0, 8.5], [1.33, 4.52, 9.16], [-10.23, 9.45, 9.37], [-8.77, 7.5, 9.77], [-11.3, 8.2, 10.32], [-9.05, 10.18, 10.6], [-0.08, 5.91, 10.72], [-0.28, 2.21, 12.0], [1.14, 4.27, 12.08], [-1.74, 6.26, 12.51], [-9.53, 6.93, 12.83], [-10.46, 11.33, 13.33], [-9.28, 9.92, 13.57], [0.94, 2.14, 14.13], [-10.66, 7.1, 14.36], [1.18, 5.13, 14.86], [-1.41, 5.79, 15.19], [-9.49, 7.79, 15.62], [-0.48, 3.48, 15.69], [2.11, 6.16, 16.99], [0.73, 1.86, 17.07], [-9.73, 10.22, 17.5], [0.45, 4.52, 17.82], [-10.87, 8.92, 18.32], [-9.69, 7.5, 18.56], [-1.86, 6.1, 19.11], [-0.69, 4.69, 19.35], [0.78, 2.71, 19.85], [-9.41, 9.75, 20.18], [0.49, 5.38, 20.61], [-8.43, 7.42, 20.72], [-11.06, 10.08, 22.02], [-2.06, 5.81, 22.02], [-10.02, 7.78, 22.73], [0.04, 2.11, 22.84], [-11.35, 6.47, 23.26], [0.3, 4.98, 23.52], [-9.98, 9.83, 24.49], [-8.81, 8.38, 24.59], [-12.3, 6.73, 24.79], [-9.64, 6.99, 26.0], [-0.24, 3.31, 25.82], [1.56, 5.2, 25.7], [-5.04, 4.52, 7.25], [1.71, 6.42, 6.92], [-4.2, 2.34, 7.56], [-1.54, 2.99, 7.85], [-2.51, 7.32, 8.19], [-6.37, 6.0, 8.5], [-3.86, 4.52, 9.16], [-2.65, 3.08, 9.37], [-1.18, 1.13, 9.77], [-0.92, 8.2, 10.32], [-1.47, 3.81, 10.6], [-5.28, 5.91, 10.72], [-2.67, 8.57, 12.0], [-4.05, 4.27, 12.08], [-6.93, 6.26, 12.51], [0.86, 6.93, 12.83], [-2.87, 4.96, 13.33], [-1.7, 3.55, 13.57], [-4.25, 2.14, 14.13], [-0.28, 7.1, 14.36], [-4.01, 5.13, 14.86], [-6.6, 5.79, 15.19], [-1.9, 1.42, 15.62], [-5.67, 3.48, 15.69], [-3.08, 6.16, 16.99], [-1.66, 8.23, 17.07], [-2.15, 3.85, 17.5], [-4.74, 4.52, 17.82], [-3.28, 2.55, 18.32], [-2.11, 1.14, 18.56], [-7.06, 6.1, 19.11], [-5.88, 4.69, 19.35], [-4.42, 2.71, 19.85], [-1.82, 3.38, 20.18], [-4.7, 5.38, 20.61], [-0.91, 1.08, 20.65], [-3.5, 3.78, 21.94], [-7.41, 5.89, 22.26], [-2.67, 1.44, 22.25], [-2.44, 8.61, 22.73], [-0.78, 6.47, 23.21], [-4.96, 5.19, 23.54], [-2.33, 3.68, 24.06], [-1.1, 2.34, 24.38], [-2.02, 6.81, 24.62], [0.65, 7.26, 24.78], [-4.79, 3.09, 25.69], [-3.63, 5.33, 25.52], [-9.89, 7.02, 39.21], [-7.87, 8.77, 38.9], [-11.21, 9.89, 38.37], [1.14, 6.51, 38.39], [-1.23, 2.96, 37.75], [-9.19, 10.16, 37.97], [-11.98, 7.26, 37.58], [-7.44, 11.23, 37.32], [-9.37, 8.29, 36.66], [-0.08, 5.18, 36.52], [-10.04, 11.19, 36.14], [-8.97, 6.16, 36.1], [0.81, 2.81, 35.76], [-1.46, 1.11, 35.56], [-10.79, 6.46, 34.92], [-7.76, 9.87, 34.78], [-7.99, 7.0, 34.34], [-10.07, 12.55, 34.38], [-10.08, 9.08, 33.96], [0.91, 5.13, 33.8], [0.09, 1.66, 33.17], [-9.17, 4.76, 32.98], [-9.2, 11.51, 32.62], [-0.29, 3.78, 32.59], [-10.04, 7.14, 32.22], [-7.79, 8.86, 32.03], [-11.22, 9.84, 31.45], [1.31, 6.46, 31.25], [-1.25, 2.94, 30.81], [-9.11, 10.15, 30.88], [-11.94, 7.28, 30.49], [-7.39, 11.32, 30.27], [-9.33, 8.34, 29.62], [-0.06, 5.17, 29.52], [-10.01, 11.28, 29.25], [-8.95, 6.3, 28.97], [0.97, 2.81, 28.73], [-1.51, 1.08, 28.51], [-10.69, 6.46, 27.73], [-7.93, 9.95, 27.79], [-7.82, 7.09, 27.27], [-9.94, 12.74, 27.67], [-3.5, 3.84, 39.21], [-1.48, 5.58, 38.9], [-4.82, 6.71, 38.37], [-5.25, 9.69, 38.39], [-7.62, 6.15, 37.75], [-2.8, 6.97, 37.97], [-5.59, 4.07, 37.58], [-1.05, 8.05, 37.32], [-2.98, 5.11, 36.66], [-6.46, 8.37, 36.52], [-3.65, 8.01, 36.14], [-2.58, 2.98, 36.1], [-5.58, 5.99, 35.76], [-7.85, 4.3, 35.56], [-4.4, 3.28, 34.92], [-1.37, 6.68, 34.78], [-1.6, 3.82, 34.34], [-3.68, 9.36, 34.38], [-3.69, 5.89, 33.96], [-5.48, 8.31, 33.8], [-6.3, 4.84, 33.17], [-2.78, 1.57, 32.98], [-2.85, 8.3, 32.56], [-6.69, 6.96, 32.57], [-3.69, 3.94, 32.18], [-1.43, 5.64, 32.05], [-4.88, 6.65, 31.36], [-5.1, 9.66, 31.23], [-7.64, 6.17, 30.75], [-2.79, 6.89, 30.82], [-5.57, 4.05, 30.36], [-0.98, 7.96, 30.3], [-2.95, 5.06, 29.58], [-6.42, 8.4, 29.4], [-3.6, 8.03, 29.16], [-2.57, 2.95, 29.05], [-5.53, 5.84, 28.45], [-7.96, 4.41, 28.51], [-4.24, 2.94, 27.72], [-1.41, 6.54, 27.74], [-1.24, 3.67, 27.5], [-6.08, 3.67, 28.19]], "largest_force_eV_per_A": 0.052}, "run_times": ["structure search with the learned potential PET-MAD and D3 (228 atoms): 850 s on 16 vCPUs (AMD EPYC).", "r²SCAN+rVV10 potentials and edges of a bulk crystal in our DFT code (12 atoms): 7 s on 16 vCPUs (AMD EPYC).", "HSE06 band edges of a bulk crystal in our DFT code (12 atoms): 18 s on 16 vCPUs (Intel Xeon).", "r²SCAN+rVV10 relaxation of a slab in our DFT code, 7 runs (84 to 228 atoms): 126 to 1,390 s each on 16 vCPUs (AMD EPYC, Intel Xeon).", "r²SCAN+rVV10 single point of a slab in our DFT code, 3 runs (228 atoms): 197 to 465 s each on 60 vCPUs (AMD EPYC, Intel Xeon).", "r²SCAN+rVV10 single point of a slab in our DFT code, 4 runs (84 to 144 atoms): 31 to 188 s each on 16 vCPUs (AMD EPYC)."]}